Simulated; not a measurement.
{"material": "P-4m2 AlGaAs₂(100) [zincblende (110)] on R-3m NaLuS₂(10-14)", "family": "junctions of semiconductors and insulators", "design": {"substrate": "NaLuS2", "film": "AlGaAs2", "fit": 1}, "method": "One abrupt interface between two stoichiometric slabs in vacuum, at 0 K, with the film strained to the substrate. Indices are on the axes of each space group's standard setting. Each crystal was relaxed beforehand in r²SCAN+rVV10 in VASP. The learned potential PET-MAD ranked its faces and endings, and with D3 chose the arrangement, and but for magnetic metals and some other magnets set the film's thinning and inner displacements and each slab's far face, which DFT holds as they are. r²SCAN+rVV10 in our DFT code (PAW, 480 eV, dipole correction) relaxed up to 6 Å on each side of the interface, and the same atoms of each slab alone, for up to three pairs of endings. The values are those of the pair with the highest work of separation less the cost of its two cuts, which is the potential's less what the bare slabs gain in DFT. Band edges are those of the unstrained bulk crystals in HSE06, plus any spin–orbit shift from r²SCAN in VASP, lined up by the atoms' potentials in each slab's middle, and followed to the interface along any field there.", "check_against_measurements": {"summary": "The valence offsets were compared with published measurements on 103 pairs, whatever face was measured, and the conduction offsets on 40, many of them derived from measured gaps. They were 0.91 and 0.93 eV off (root mean square). Half of the valence offsets were within 0.38 eV, but 19 missed by over 1 eV, and the worst by 3.9 eV. Sorted afterwards, those with a face that is said to be made neutral by a partly filled plane, or with a warning of a field, did no better than predicting no change, and those with a gap of over 6 eV were about 1.2 eV off. The work and the dipole are unchecked. About a fifth of the library was added after this comparison: most of its magnets, ordered alloys and semimetals, every crystal of over 24 atoms, and those with Pr, Nd or a noble gas.", "properties": {"valence offset": {"bar": "missed, with a mean error in a change of 0.92 eV, against a bar of 0.35 and 1.76 for predicting no change", "least_change_taken_as_resolved": "0.95 eV"}, "conduction offset": {"bar": "missed, with a mean error in a change of 0.70 eV, against a bar of 0.35 and 1.42 for predicting no change", "least_change_taken_as_resolved": "0.95 eV"}}}, "known_limit": "Where our DFT code holds a lanthanide's 4f shell in the core, it uses pslibrary's PAW files with an added f projector. That projector was set by agreement with VASP, so a repeat in VASP isn't wholly independent.", "warnings": ["Under this face, AlGaAs₂'s ordered cell has planes with unlike shares of Ga and Al, where a random alloy's are alike. So its bare levels and the values belong to this ordering and ending, and needn't be the alloy's.", "The 4f electrons of Lu are held in the core, as for a trivalent atom, by pslibrary's PAW files with an added f projector that was set by agreement with VASP.", "AlGaAs₂ is a small ordered cell, which stands for a crystal whose mixed atoms are usually disordered. Its gap and band edges may differ from a random one's by a few tenths of an eV.", "Nothing tests how far the two crystals would react in time, or whether this interface could be grown. Other faces, endings or oxygen contents can give very different values."], "substrate": {"formula": "NaLuS2", "space_group": "R-3m", "lattice_lengths_A": [3.865, 3.865, 19.616], "face": "(10-14)", "cells_in_the_ending": 1, "outer_planes_before_relaxing": "NaLuS₂, NaLuS₂ at 2.9 Å", "on_the_relaxed_bare_face": "each element's outermost atom lies at a depth of 0.0 Å for S, 0.1 Å for Na and 0.3 Å for Lu", "hse06_gap_eV": 3.25, "r2scan_rvv10_gap_without_spin_orbit_coupling_eV": 2.73, "spin_orbit_coupling_included": true, "bare_ionisation_energy_eV": 5.74, "bare_electron_affinity_eV": 2.5}, "film": {"formula": "AlGaAs2", "space_group": "P-4m2", "lattice_lengths_A": [3.996, 3.996, 5.672], "face": "(100)", "cells_in_the_ending": 1, "outer_planes_before_relaxing": "AlAs, GaAs at 2.0 Å", "on_the_relaxed_bare_face": "each element's outermost atom lies at a depth of 0.0 Å for As, 0.7 Å for Al and 2.1 Å for Ga", "note": "The lattice lengths are the unstrained crystal's, and the bare levels the strained film's.", "hse06_gap_eV": 1.75, "r2scan_rvv10_gap_without_spin_orbit_coupling_eV": 1.46, "spin_orbit_coupling_included": true, "bare_ionisation_energy_eV": 5.44, "bare_electron_affinity_eV": 3.69}, "fit": "4 cells of AlGaAs₂(100) on 3 of NaLuS₂(10-14), with [010] along [20-2-1], in 91.8 Å² and 180 atoms; the film is strained by +2.2% and −0.9% in the plane and −0.6% along its normal", "values": {"valence_offset_eV": 1.75, "conduction_offset_eV": 0.26, "work_of_separation_J_per_m2": 0.65, "shortest_distance_across_A": 2.39, "interface_dipole_eV": 1.45, "alignment": "staggered (type II), with the lower conduction edge in NaLuS₂ and the higher valence edge in AlGaAs₂"}, "standard_errors": {}, "definitions": {"valence_offset_eV": "The film's valence edge less the substrate's.", "conduction_offset_eV": "The film's conduction edge less the substrate's.", "work_of_separation_J_per_m2": "The energy to part the interface into two relaxed slabs, with the film still strained.", "shortest_distance_across_A": "The shortest distance between an atom of the substrate and one of the film.", "interface_dipole_eV": "How far joining raises the film's levels against the substrate's, from where a common vacuum level puts them."}, "search": ["the learned potential PET-MAD, with D3's dispersion, relaxed 32 placings of 2 pairs of endings, and has a work of separation of 0.67 J/m² for this one", "NaLuS₂ ends, before relaxing and in one cell of its face, in NaLuS₂, NaLuS₂ at 2.9 Å", "AlGaAs₂ ends, before relaxing and in one cell of its face, in AlAs, GaAs at 2.0 Å", "AlGaAs₂'s indices are on its ordered cell's axes, and its (100) is the (110) face of its parent zincblende"], "other_endings": ["in the same DFT with AlGaAs₂ ending in GaAs, AlAs at 2.0 Å, which ranks 0.14 J/m² behind: valence offset +1.14 eV, conduction offset −0.35 eV, dipole +0.95 eV and work of separation 0.51 J/m², with a bare ionisation energy of 5.55 eV for AlGaAs₂ and Ga–S nearest across (its joined cell's furthest atom, of S, moved 0.66 Å)"], "bonding": "shortest distance across 2.39 Å (Al–S, the film's atom first); contacts within 1.17 times their covalent radii and 0.7 Å of both atoms' shortest: Al–S 3.3 per nm² at 2.39–2.63 Å, As–Lu 2.2 per nm² at 2.76–2.81 Å, As–Na 2.2 per nm² at 2.78–2.84 Å", "structure": {"cell_A": [[0.0, 7.917, 0.0], [-11.594, 0.0, 0.0], [0.0, 0.0, 56.0]], "symbols": "S Na Lu S S Na Lu S S Na Lu S S Na Lu S S Na Lu S S Na Lu S S Na Lu S S Na Lu S S Na Lu S S Na Lu S S Na Lu S S Na Lu S S Na Lu S S Na Lu S S Na Lu S S Na Lu S S Na Lu S S Na Lu S S Na Lu S S Na Lu S S Na Lu S Ga As Al As Ga As Al As Ga As Al As Ga As Al As Ga As Al As Ga As Al As Ga As Al As Ga As Al As Ga As Al As Ga As Al As Ga As Al As Ga As Al As Ga As Al As Ga As Al As Ga As Al As Ga As Al As Ga As Al As Ga As Al As Ga As Al As Ga As Al As Ga As Al As Ga As Al As Ga As Al As Ga As Al As", "substrate_atoms": 84, "positions_from_the_learned_potential_A": [[-5.79, 6.63, 7.28], [-3.86, 4.53, 7.4], [-3.86, 0.44, 7.61], [-5.79, 2.33, 7.51], [-3.86, 0.58, 10.18], [-5.8, 6.38, 10.16], [-5.8, 2.47, 10.18], [-3.86, 4.3, 10.28], [-5.8, 2.48, 12.87], [-3.86, 0.37, 12.96], [-3.86, 4.33, 12.96], [-5.8, 6.18, 13.05], [-3.86, 4.36, 15.64], [-5.8, 2.26, 15.73], [-5.8, 6.21, 15.73], [-3.86, 0.15, 15.82], [-5.8, 6.25, 18.4], [-3.86, 4.14, 18.49], [-3.86, 0.18, 18.49], [-5.8, 2.03, 18.58], [-3.84, 0.22, 21.16], [-5.78, 6.03, 21.14], [-5.79, 2.06, 21.21], [-3.84, 3.93, 21.3], [-5.85, 2.1, 23.8], [-7.56, 7.88, 24.1], [-7.59, 4.04, 23.81], [-5.81, 5.82, 23.8], [-1.93, 6.63, 7.28], [-11.59, 4.53, 7.4], [-11.59, 0.44, 7.61], [-1.93, 2.33, 7.51], [-11.59, 0.58, 10.18], [-1.93, 6.38, 10.16], [-1.93, 2.47, 10.18], [-11.59, 4.3, 10.28], [-1.93, 2.48, 12.87], [-0.0, 0.37, 12.96], [0.0, 4.33, 12.96], [-1.93, 6.18, 13.05], [0.0, 4.36, 15.64], [-1.93, 2.26, 15.73], [-1.93, 6.21, 15.73], [-0.0, 0.15, 15.82], [-1.93, 6.25, 18.4], [0.0, 4.14, 18.49], [-0.0, 0.18, 18.49], [-1.93, 2.03, 18.58], [-0.0, 0.21, 21.23], [-1.96, 6.02, 21.23], [-1.93, 2.09, 21.29], [-11.57, 3.95, 21.49], [-1.98, 2.14, 24.01], [-3.95, 7.91, 23.91], [-4.0, 3.96, 23.99], [-2.08, 5.76, 24.64], [-9.66, 6.63, 7.28], [-7.73, 4.53, 7.4], [-7.73, 0.44, 7.61], [-9.66, 2.33, 7.51], [-7.73, 0.58, 10.18], [-9.66, 6.38, 10.16], [-9.66, 2.47, 10.18], [-7.73, 4.3, 10.28], [-9.66, 2.48, 12.87], [-7.73, 0.37, 12.96], [-7.73, 4.33, 12.96], [-9.66, 6.18, 13.05], [-7.73, 4.36, 15.64], [-9.66, 2.26, 15.73], [-9.66, 6.21, 15.73], [-7.73, 0.15, 15.82], [-9.66, 6.25, 18.4], [-7.73, 4.14, 18.49], [-7.73, 0.18, 18.49], [-9.66, 2.03, 18.58], [-7.75, 0.22, 21.17], [-9.65, 6.05, 21.28], [-9.66, 2.04, 21.28], [-7.78, 3.92, 21.25], [-9.52, 2.15, 24.14], [-0.16, 7.89, 24.05], [-0.05, 3.95, 24.19], [-9.51, 5.8, 24.26], [-6.75, 7.91, 48.02], [-2.14, 5.94, 48.72], [-3.42, 5.93, 46.61], [-4.87, 7.91, 46.5], [-6.35, 7.91, 44.51], [-2.02, 5.93, 44.55], [-3.43, 5.93, 42.55], [-4.88, 7.91, 42.55], [-6.33, 7.89, 40.56], [-1.99, 5.91, 40.56], [-3.43, 5.93, 38.57], [-4.88, 7.91, 38.57], [-6.33, 7.89, 36.59], [-1.99, 5.91, 36.59], [-3.43, 5.93, 34.6], [-4.88, 7.91, 34.6], [-6.33, 7.89, 32.62], [-1.99, 5.91, 32.62], [-3.49, 5.92, 30.65], [-4.95, 7.89, 30.61], [-6.3, 7.86, 28.52], [-1.95, 5.94, 28.78], [-3.26, 5.94, 26.74], [-4.79, 7.85, 26.59], [-0.95, 7.91, 48.02], [-7.94, 5.94, 48.72], [-9.22, 5.93, 46.61], [-10.66, 7.91, 46.5], [-0.55, 7.91, 44.51], [-7.82, 5.93, 44.55], [-9.23, 5.93, 42.55], [-10.68, 7.91, 42.55], [-0.53, 7.89, 40.56], [-7.79, 5.91, 40.56], [-9.23, 5.93, 38.57], [-10.68, 7.91, 38.57], [-0.53, 7.89, 36.59], [-7.79, 5.91, 36.59], [-9.23, 5.93, 34.6], [-10.68, 7.91, 34.6], [-0.53, 7.89, 32.62], [-7.79, 5.91, 32.62], [-9.15, 5.92, 30.56], [-10.59, 7.89, 30.71], [-0.47, 7.88, 28.81], [-7.82, 5.92, 28.43], [-9.63, 5.93, 26.64], [-10.96, 7.9, 26.71], [-6.75, 3.96, 48.02], [-2.14, 1.98, 48.72], [-3.42, 1.97, 46.61], [-4.87, 3.95, 46.5], [-6.35, 3.95, 44.51], [-2.02, 1.97, 44.55], [-3.43, 1.97, 42.55], [-4.88, 3.95, 42.55], [-6.33, 3.94, 40.56], [-1.99, 1.95, 40.56], [-3.43, 1.97, 38.57], [-4.88, 3.95, 38.57], [-6.33, 3.94, 36.59], [-1.99, 1.95, 36.59], [-3.43, 1.97, 34.6], [-4.88, 3.95, 34.6], [-6.33, 3.94, 32.62], [-1.99, 1.95, 32.62], [-3.5, 1.95, 30.69], [-4.94, 3.94, 30.6], [-6.36, 3.95, 28.54], [-1.91, 1.93, 28.84], [-3.6, 1.9, 27.16], [-4.72, 3.96, 26.69], [-0.95, 3.96, 48.02], [-7.94, 1.98, 48.72], [-9.22, 1.97, 46.61], [-10.66, 3.95, 46.5], [-0.55, 3.95, 44.51], [-7.82, 1.97, 44.55], [-9.23, 1.97, 42.55], [-10.68, 3.95, 42.55], [-0.53, 3.94, 40.56], [-7.79, 1.95, 40.56], [-9.23, 1.97, 38.57], [-10.68, 3.95, 38.57], [-0.53, 3.94, 36.59], [-7.79, 1.95, 36.59], [-9.23, 1.97, 34.6], [-10.68, 3.95, 34.6], [-0.53, 3.94, 32.62], [-7.79, 1.95, 32.62], [-9.15, 1.95, 30.55], [-10.59, 3.93, 30.7], [-0.58, 3.95, 28.88], [-7.78, 1.94, 28.43], [-9.6, 1.94, 26.67], [-10.94, 3.92, 26.85]], "relaxed_positions_A": [[-5.79, 6.63, 7.28], [-3.86, 4.53, 7.4], [-3.86, 0.44, 7.61], [-5.79, 2.33, 7.51], [-3.86, 0.58, 10.18], [-5.8, 6.38, 10.16], [-5.8, 2.47, 10.18], [-3.86, 4.3, 10.28], [-5.8, 2.48, 12.87], [-3.86, 0.37, 12.96], [-3.86, 4.33, 12.96], [-5.8, 6.18, 13.05], [-3.86, 4.36, 15.64], [-5.8, 2.26, 15.73], [-5.8, 6.21, 15.73], [-3.86, 0.15, 15.82], [-5.8, 6.25, 18.4], [-3.86, 4.14, 18.49], [-3.86, 0.18, 18.49], [-5.8, 2.03, 18.58], [-3.84, 0.23, 21.14], [-5.79, 6.03, 21.15], [-5.79, 2.06, 21.21], [-3.84, 3.92, 21.3], [-5.85, 2.1, 23.78], [-7.54, 7.88, 24.16], [-7.6, 4.02, 23.82], [-5.8, 5.8, 23.79], [-1.93, 6.63, 7.28], [-11.59, 4.53, 7.4], [-11.59, 0.44, 7.61], [-1.93, 2.33, 7.51], [-11.59, 0.58, 10.18], [-1.93, 6.38, 10.16], [-1.93, 2.47, 10.18], [-11.59, 4.3, 10.28], [-1.93, 2.48, 12.87], [0.0, 0.37, 12.96], [0.0, 4.33, 12.96], [-1.93, 6.18, 13.05], [0.0, 4.36, 15.64], [-1.93, 2.26, 15.73], [-1.93, 6.21, 15.73], [0.0, 0.15, 15.82], [-1.93, 6.25, 18.4], [0.0, 4.14, 18.49], [0.0, 0.18, 18.49], [-1.93, 2.03, 18.58], [-0.01, 0.22, 21.21], [-1.95, 6.02, 21.26], [-1.93, 2.1, 21.3], [-11.57, 3.93, 21.51], [-1.99, 2.15, 24.0], [-3.94, 7.9, 23.9], [-4.0, 3.97, 23.98], [-2.08, 5.75, 24.65], [-9.66, 6.63, 7.28], [-7.73, 4.53, 7.4], [-7.73, 0.44, 7.61], [-9.66, 2.33, 7.51], [-7.73, 0.58, 10.18], [-9.66, 6.38, 10.16], [-9.66, 2.47, 10.18], [-7.73, 4.3, 10.28], [-9.66, 2.48, 12.87], [-7.73, 0.37, 12.96], [-7.73, 4.33, 12.96], [-9.66, 6.18, 13.05], [-7.73, 4.36, 15.64], [-9.66, 2.26, 15.73], [-9.66, 6.21, 15.73], [-7.73, 0.15, 15.82], [-9.66, 6.25, 18.4], [-7.73, 4.14, 18.49], [-7.73, 0.18, 18.49], [-9.66, 2.03, 18.58], [-7.74, 0.23, 21.15], [-9.65, 6.05, 21.3], [-9.66, 2.04, 21.29], [-7.78, 3.91, 21.26], [-9.53, 2.14, 24.11], [-0.14, 7.9, 24.04], [-0.06, 3.95, 24.21], [-9.52, 5.79, 24.27], [-6.74, 7.9, 48.06], [-2.13, 5.92, 48.76], [-3.41, 5.91, 46.65], [-4.86, 7.89, 46.54], [-6.34, 7.89, 44.55], [-2.01, 5.91, 44.59], [-3.43, 5.91, 42.59], [-4.87, 7.89, 42.59], [-6.33, 7.88, 40.6], [-1.98, 5.89, 40.6], [-3.43, 5.91, 38.61], [-4.87, 7.89, 38.61], [-6.33, 7.88, 36.63], [-1.98, 5.89, 36.63], [-3.43, 5.91, 34.64], [-4.87, 7.89, 34.64], [-6.33, 7.88, 32.66], [-1.98, 5.89, 32.66], [-3.48, 5.9, 30.68], [-4.95, 7.87, 30.65], [-6.29, 7.85, 28.56], [-1.95, 5.93, 28.78], [-3.29, 5.92, 26.76], [-4.83, 7.83, 26.6], [-0.95, 7.9, 48.06], [-7.93, 5.92, 48.76], [-9.21, 5.91, 46.65], [-10.66, 7.89, 46.54], [-0.55, 7.89, 44.55], [-7.81, 5.91, 44.59], [-9.22, 5.91, 42.59], [-10.67, 7.89, 42.59], [-0.53, 7.88, 40.6], [-7.78, 5.89, 40.6], [-9.22, 5.91, 38.61], [-10.67, 7.89, 38.61], [-0.53, 7.88, 36.63], [-7.78, 5.89, 36.63], [-9.22, 5.91, 34.64], [-10.67, 7.89, 34.64], [-0.53, 7.88, 32.66], [-7.78, 5.89, 32.66], [-9.16, 5.89, 30.6], [-10.59, 7.88, 30.74], [-0.48, 7.86, 28.83], [-7.82, 5.91, 28.45], [-9.63, 5.92, 26.66], [-10.97, 7.89, 26.71], [-6.74, 3.94, 48.06], [-2.13, 1.96, 48.76], [-3.41, 1.96, 46.65], [-4.86, 3.94, 46.54], [-6.34, 3.93, 44.55], [-2.01, 1.95, 44.59], [-3.43, 1.95, 42.59], [-4.87, 3.93, 42.59], [-6.33, 3.92, 40.6], [-1.98, 1.94, 40.6], [-3.43, 1.95, 38.61], [-4.87, 3.93, 38.61], [-6.33, 3.92, 36.63], [-1.98, 1.94, 36.63], [-3.43, 1.95, 34.64], [-4.87, 3.93, 34.64], [-6.33, 3.92, 32.66], [-1.98, 1.94, 32.66], [-3.5, 1.93, 30.72], [-4.94, 3.92, 30.63], [-6.35, 3.94, 28.58], [-1.92, 1.91, 28.85], [-3.61, 1.88, 27.17], [-4.74, 3.94, 26.7], [-0.95, 3.94, 48.06], [-7.93, 1.96, 48.76], [-9.21, 1.96, 46.65], [-10.66, 3.94, 46.54], [-0.55, 3.93, 44.55], [-7.81, 1.95, 44.59], [-9.22, 1.95, 42.59], [-10.67, 3.93, 42.59], [-0.53, 3.92, 40.6], [-7.78, 1.94, 40.6], [-9.22, 1.95, 38.61], [-10.67, 3.93, 38.61], [-0.53, 3.92, 36.63], [-7.78, 1.94, 36.63], [-9.22, 1.95, 34.64], [-10.67, 3.93, 34.64], [-0.53, 3.92, 32.66], [-7.78, 1.94, 32.66], [-9.15, 1.94, 30.59], [-10.61, 3.92, 30.73], [-0.59, 3.93, 28.89], [-7.77, 1.92, 28.46], [-9.6, 1.92, 26.74], [-10.93, 3.9, 26.87]], "largest_force_eV_per_A": 0.031}, "run_times": ["structure search with the learned potential PET-MAD and D3 (180 atoms): 277 s on 16 vCPUs (AMD EPYC).", "r²SCAN+rVV10 potentials and edges of a bulk crystal in our DFT code (4 atoms): 4 s on 16 vCPUs (AMD EPYC).", "HSE06 band edges of a bulk crystal in our DFT code (4 atoms): 17 s on 16 vCPUs (AMD EPYC).", "r²SCAN+rVV10 potentials and edges of a bulk crystal in our DFT code (4 atoms): 7 s on 16 vCPUs (Intel Xeon).", "HSE06 band edges of a bulk crystal in our DFT code (4 atoms): 9 s on 16 vCPUs (AMD EPYC).", "r²SCAN+rVV10 relaxation of a slab in our DFT code, 3 runs (84 to 180 atoms): 167 to 1,478 s each on 16 vCPUs (AMD EPYC).", "r²SCAN+rVV10 single point of a slab in our DFT code, 3 runs (84 to 180 atoms): 85 to 4,866 s each on 16 vCPUs (AMD EPYC).", "r²SCAN+rVV10 relaxation of a slab in our DFT code, 2 runs (96 atoms): 84 to 110 s each on 16 vCPUs (AMD EPYC).", "r²SCAN+rVV10 single point of a slab in our DFT code, 2 runs (96 atoms): 62 to 102 s each on 16 vCPUs (AMD EPYC)."]}